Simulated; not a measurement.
{"material": "amorphous La₄₄Al₃₉Si₁₇ oxide", "family": "silicate, aluminate and oxynitride glasses", "design": {"Al": 39, "Mg": 0, "Sr": 0, "La": 44, "Y": 0, "Sc": 0, "Ta": 0, "Ti": 0, "nitrogen": 0}, "nominal_atomic_percent": {"La": 17.02, "Al": 15.09, "Si": 6.58, "O": 61.31}, "method": "One small cell of this glass, which a learned potential quenched from the melt. r²SCAN in the DFT code relaxed the atoms without spin, in a cell whose volume the potential had set, and HSE06 was run on the result. A gap lies between a cell's highest filled and lowest empty levels at Γ, so tail and defect states count. The formation energy is from the elements' crystals and O₂ and N₂ molecules, with no correction. The quench is many orders of magnitude faster than any real melt's, and the glass has no hydrogen or pores, so a deposited film may be denser or lighter. This composition may crystallise or unmix when it is really melted.", "check_against_measurements": "None of these values has been checked against measurements.", "atoms_in_the_cell": {"Al": 12, "La": 14, "O": 49, "Si": 5}, "shows_crystalline_order": false, "formation_energy_ev_per_atom": -3.4, "r2scan_gap_ev": 4.498, "hse06_gap_ev": 5.595, "relaxation": {"converged": true, "steps": 6, "energy_change_ev": -0.098, "largest_force_left_ev_per_angstrom": 0.035}, "structure_from_the_learned_potential": {"cubic_cell_side_angstrom": 10.501, "positions_angstrom": {"Al": [[1.516, 8.438, 7.427], [8.24, 4.389, 7.891], [4.288, 7.322, 4.441], [6.866, 6.159, 5.776], [9.869, 3.851, 1.848], [0.443, 0.787, 8.134], [8.046, 0.206, 4.579], [0.792, 9.862, 4.664], [8.225, 8.594, 2.113], [7.179, 3.218, 0.074], [2.331, 8.431, 2.093], [3.969, 3.307, 3.547]], "La": [[10.43, 2.678, 4.917], [0.948, 3.791, 8.861], [10.041, 6.928, 10.428], [5.545, 0.328, 1.991], [8.676, 8.398, 7.375], [9.3, 0.755, 0.359], [3.518, 1.358, 6.196], [3.602, 9.562, 9.441], [6.872, 5.517, 2.65], [10.365, 6.564, 4.325], [4.593, 6.022, 8.196], [2.775, 5.305, 1.466], [2.059, 1.238, 2.17], [6.7, 1.094, 8.25]], "O": [[3.056, 3.947, 10.026], [9.236, 0.208, 8.301], [7.055, 9.947, 5.875], [1.184, 4.881, 5.386], [0.941, 8.454, 5.752], [4.387, 1.602, 3.586], [0.831, 2.174, 7.094], [0.764, 1.451, 9.766], [5.985, 9.765, 9.953], [7.81, 1.952, 4.432], [9.728, 4.468, 3.476], [9.619, 5.23, 8.552], [6.814, 5.305, 7.378], [5.957, 6.785, 4.327], [4.922, 10.113, 7.296], [8.522, 6.805, 5.661], [5.57, 3.761, 10.153], [7.665, 7.693, 9.429], [3.224, 7.247, 3.058], [9.308, 9.106, 0.848], [0.455, 4.733, 0.763], [6.039, 2.306, 6.362], [2.736, 4.648, 7.505], [7.956, 3.054, 9.021], [3.55, 3.624, 5.251], [4.572, 9.023, 4.937], [7.691, 9.985, 3.037], [1.794, 10.184, 7.768], [3.591, 6.238, 5.66], [4.019, 1.782, 0.77], [6.66, 8.098, 1.41], [6.841, 4.478, 4.829], [8.215, 4.097, 1.161], [1.086, 9.227, 3.052], [4.8, 4.512, 2.601], [4.998, 7.376, 10.027], [7.069, 1.538, 0.554], [6.077, 7.699, 6.783], [3.007, 7.796, 8.07], [1.736, 0.868, 4.627], [9.701, 0.007, 5.021], [2.35, 3.421, 2.805], [4.315, 1.836, 8.695], [10.279, 2.125, 2.057], [1.706, 7.4, 0.813], [3.345, 9.716, 1.412], [8.876, 7.058, 2.59], [8.546, 3.369, 6.436], [0.153, 7.952, 8.412]], "Si": [[5.616, 9.149, 6.173], [4.227, 2.8, 10.021], [6.384, 8.195, 10.291], [2.712, 4.885, 5.902], [7.204, 3.044, 5.509]]}}, "structure_relaxed_by_dft": {"cubic_cell_side_angstrom": 10.501, "positions_angstrom": {"Al": [[1.512, 8.453, 7.44], [8.247, 4.404, 7.876], [4.303, 7.3, 4.437], [6.884, 6.173, 5.769], [9.851, 3.839, 1.847], [0.421, 0.798, 8.143], [8.064, 0.207, 4.567], [0.804, 9.866, 4.683], [8.198, 8.587, 2.107], [7.166, 3.223, 0.055], [2.326, 8.418, 2.116], [3.959, 3.289, 3.55]], "La": [[10.479, 2.695, 4.879], [0.949, 3.791, 8.873], [10.008, 6.897, 10.461], [5.543, 0.31, 1.966], [8.68, 8.392, 7.409], [9.278, 0.744, 0.411], [3.479, 1.384, 6.24], [3.63, 9.589, 9.429], [6.898, 5.483, 2.66], [10.374, 6.587, 4.306], [4.612, 6.036, 8.18], [2.755, 5.292, 1.491], [2.05, 1.227, 2.146], [6.764, 1.097, 8.202]], "O": [[3.045, 3.939, 10.055], [9.209, 0.226, 8.276], [7.062, 9.948, 5.858], [1.21, 4.901, 5.36], [0.935, 8.451, 5.767], [4.39, 1.586, 3.562], [0.858, 2.181, 7.106], [0.716, 1.462, 9.781], [6.033, 9.763, 9.926], [7.846, 1.958, 4.418], [9.696, 4.488, 3.465], [9.618, 5.226, 8.563], [6.814, 5.318, 7.37], [5.984, 6.803, 4.329], [4.926, 10.133, 7.265], [8.549, 6.816, 5.665], [5.555, 3.779, 10.17], [7.663, 7.632, 9.467], [3.221, 7.232, 3.073], [9.288, 9.088, 0.842], [0.448, 4.707, 0.764], [6.078, 2.316, 6.343], [2.756, 4.654, 7.504], [7.925, 3.06, 8.994], [3.534, 3.598, 5.255], [4.568, 9.003, 4.94], [7.686, 9.995, 3.023], [1.783, 10.202, 7.783], [3.629, 6.213, 5.665], [4.012, 1.735, 0.709], [6.622, 8.114, 1.408], [6.864, 4.478, 4.831], [8.21, 4.099, 1.134], [1.098, 9.242, 3.068], [4.78, 4.515, 2.627], [4.98, 7.406, 10.008], [7.044, 1.548, 0.543], [6.08, 7.719, 6.793], [3.006, 7.814, 8.085], [1.75, 0.871, 4.656], [9.711, 0.008, 5.025], [2.326, 3.388, 2.835], [4.305, 1.89, 8.653], [10.269, 2.121, 2.109], [1.637, 7.356, 0.9], [3.333, 9.687, 1.396], [8.853, 7.049, 2.564], [8.579, 3.371, 6.428], [0.154, 7.972, 8.443]], "Si": [[5.623, 9.156, 6.158], [4.226, 2.81, 10.008], [6.384, 8.19, 10.285], [2.725, 4.877, 5.904], [7.246, 3.046, 5.492]]}}, "run_times": ["a learned potential's quench at 7 K/ps in LAMMPS, 4 melts to a run, 4 runs (398 to 401 atoms): 2,638 to 2,687 s each on 4 vCPUs (AMD EPYC).", "a learned potential's quench of 6 small cells in LAMMPS (80 atoms): 170 s on 4 vCPUs (AMD EPYC).", "r²SCAN relaxation, 6 runs (80 to 83 atoms): 22 to 33 s each on 16 vCPUs (AMD EPYC).", "r²SCAN single point, 6 runs (80 to 83 atoms): 6 to 11 s each on 16 vCPUs (AMD EPYC, Intel Xeon).", "HSE06 single point, 6 runs (80 to 83 atoms): 14 to 32 s each on 16 vCPUs (AMD EPYC, Intel Xeon)."]}